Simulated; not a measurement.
{"material": "amorphous Si₄₈Sr₂₉Ta₂₃ oxynitride with 32% N", "family": "silicate, aluminate and oxynitride glasses", "design": {"Al": 0, "Mg": 0, "Sr": 29, "La": 0, "Y": 0, "Sc": 0, "Ta": 23, "Ti": 0, "nitrogen": 32}, "nominal_atomic_percent": {"Si": 18.65, "Sr": 11.27, "Ta": 8.94, "O": 41.58, "N": 19.56}, "method": "One small cell of this glass, which a learned potential quenched from the melt. r²SCAN in the DFT code relaxed the atoms without spin, in a cell whose volume the potential had set, and HSE06 was run on the result. A gap lies between a cell's highest filled and lowest empty levels at Γ, so tail and defect states count. The formation energy is from the elements' crystals and O₂ and N₂ molecules, with no correction. The quench is many orders of magnitude faster than any real melt's, and the glass has no hydrogen or pores, so a deposited film may be denser or lighter. This composition may crystallise, unmix or lose nitrogen when it is really melted.", "check_against_measurements": "None of these values has been checked against measurements.", "atoms_in_the_cell": {"N": 15, "O": 32, "Si": 14, "Sr": 9, "Ta": 7}, "shows_crystalline_order": false, "formation_energy_ev_per_atom": -2.423, "r2scan_gap_ev": 2.411, "hse06_gap_ev": 3.287, "relaxation": {"converged": true, "steps": 9, "energy_change_ev": -0.278, "largest_force_left_ev_per_angstrom": 0.027}, "structure_from_the_learned_potential": {"cubic_cell_side_angstrom": 10.423, "positions_angstrom": {"N": [[9.296, 9.478, 4.103], [2.444, 7.819, 7.652], [4.043, 9.582, 2.64], [2.025, 5.561, 9.325], [4.347, 3.943, 4.629], [1.234, 9.105, 2.895], [7.844, 2.525, 0.896], [8.03, 2.788, 7.57], [9.396, 4.433, 9.984], [6.298, 9.606, 3.991], [8.671, 4.776, 2.492], [3.835, 9.218, 5.546], [6.781, 5.147, 0.682], [0.224, 4.126, 7.63], [1.234, 1.923, 9.277]], "O": [[5.874, 2.578, 2.932], [3.623, 5.352, 6.983], [6.285, 0.863, 8.069], [8.014, 1.221, 3.318], [9.849, 6.822, 4.059], [7.915, 0.354, 5.963], [0.43, 1.674, 6.662], [6.292, 2.287, 5.661], [3.934, 1.689, 10.018], [6.039, 8.502, 0.086], [10.208, 10.097, 8.353], [9.966, 3.664, 4.965], [0.236, 6.935, 1.42], [7.73, 7.835, 2.214], [1.035, 9.225, 5.661], [8.708, 5.692, 6.397], [2.594, 8.772, 0.534], [8.384, 7.671, 9.126], [1.927, 3.296, 0.837], [2.726, 6.018, 4.584], [6.342, 8.041, 7.484], [6.914, 5.288, 8.418], [4.28, 1.239, 4.389], [9.552, 9.547, 1.024], [7.041, 5.734, 4.282], [0.825, 1.079, 3.982], [5.258, 7.063, 2.483], [4.555, 6.677, 9.051], [2.147, 0.835, 1.371], [1.998, 3.593, 5.653], [6.464, 0.33, 1.387], [2.299, 0.035, 7.546]], "Si": [[6.994, 1.731, 2.104], [3.116, 6.377, 8.246], [4.558, 10.028, 4.294], [2.497, 9.681, 1.852], [3.173, 4.764, 5.484], [7.843, 10.358, 4.355], [8.259, 4.187, 0.898], [5.256, 2.603, 4.485], [0.559, 9.956, 4.255], [7.126, 1.542, 6.853], [0.885, 0.812, 7.982], [0.515, 3.232, 6.232], [2.429, 1.894, 0.075], [2.468, 9.077, 6.521]], "Sr": [[5.831, 3.128, 9.47], [10.076, 1.379, 1.82], [5.178, 7.039, 5.509], [0.643, 7.983, 9.63], [2.565, 6.669, 2.308], [4.343, 9.737, 8.88], [8.024, 10.195, 9.625], [9.165, 8.296, 6.557], [2.465, 2.648, 3.346]], "Ta": [[8.663, 4.454, 7.961], [6.552, 7.09, 9.033], [5.848, 8.965, 2.019], [8.968, 5.243, 4.404], [0.862, 4.075, 9.477], [9.807, 8.25, 2.377], [6.957, 6.072, 2.33]]}}, "structure_relaxed_by_dft": {"cubic_cell_side_angstrom": 10.423, "positions_angstrom": {"N": [[9.293, 9.479, 4.107], [2.55, 7.824, 7.654], [4.029, 9.651, 2.661], [2.033, 5.582, 9.334], [4.362, 4.004, 4.612], [1.229, 9.085, 2.905], [7.789, 2.582, 0.854], [8.043, 2.759, 7.581], [9.414, 4.473, 9.984], [6.293, 9.649, 3.956], [8.6, 4.77, 2.49], [3.858, 9.216, 5.554], [6.859, 5.34, 0.614], [0.256, 4.081, 7.657], [1.196, 1.885, 9.29]], "O": [[5.869, 2.626, 2.912], [3.605, 5.322, 6.977], [6.256, 0.891, 8.018], [8.015, 1.245, 3.286], [9.839, 6.793, 4.06], [7.886, 0.351, 5.941], [0.416, 1.636, 6.656], [6.349, 2.35, 5.613], [3.914, 1.688, 10.038], [6.016, 8.504, 0.131], [10.191, 10.059, 8.33], [9.996, 3.678, 4.985], [0.277, 6.952, 1.428], [7.744, 7.839, 2.198], [1.038, 9.218, 5.67], [8.769, 5.658, 6.395], [2.633, 8.762, 0.542], [8.395, 7.636, 9.163], [1.895, 3.274, 0.83], [2.612, 5.951, 4.575], [6.362, 7.961, 7.562], [6.948, 5.239, 8.416], [4.309, 1.275, 4.418], [9.565, 9.539, 1.015], [7.073, 5.823, 4.327], [0.822, 1.071, 3.967], [5.233, 7.101, 2.537], [4.585, 6.597, 9.052], [2.115, 0.814, 1.383], [2.035, 3.513, 5.688], [6.467, 0.354, 1.391], [2.302, 0.019, 7.555]], "Si": [[6.981, 1.772, 2.084], [3.146, 6.351, 8.26], [4.571, 10.066, 4.325], [2.479, 9.672, 1.852], [3.138, 4.741, 5.484], [7.855, 10.374, 4.326], [8.236, 4.256, 0.85], [5.265, 2.654, 4.468], [0.549, 9.946, 4.267], [7.124, 1.557, 6.815], [0.875, 0.783, 7.98], [0.529, 3.198, 6.236], [2.4, 1.865, 0.076], [2.479, 9.077, 6.526]], "Sr": [[5.77, 3.148, 9.358], [10.068, 1.422, 1.786], [5.162, 7.002, 5.591], [0.661, 7.931, 9.623], [2.593, 6.651, 2.306], [4.333, 9.701, 8.869], [8.014, 10.176, 9.623], [9.119, 8.26, 6.553], [2.473, 2.623, 3.347]], "Ta": [[8.683, 4.44, 7.937], [6.597, 7.002, 9.136], [5.777, 9.018, 2.019], [8.95, 5.241, 4.4], [0.874, 4.084, 9.496], [9.809, 8.246, 2.349], [6.922, 6.124, 2.354]]}}, "run_times": ["a learned potential's quench at 7 K/ps in LAMMPS, 4 melts to a run, 4 runs (399 to 401 atoms): 3,568 to 4,222 s each on 4 vCPUs (AMD EPYC).", "a learned potential's quench of 6 small cells in LAMMPS (77 atoms): 264 s on 4 vCPUs (AMD EPYC).", "r²SCAN relaxation, 6 runs (77 to 82 atoms): 49 to 181 s each on 16 vCPUs (AMD EPYC, Intel Xeon).", "r²SCAN single point, 6 runs (77 to 82 atoms): 7 to 11 s each on 16 vCPUs (AMD EPYC).", "HSE06 single point, 6 runs (77 to 82 atoms): 13 to 23 s each on 16 vCPUs (AMD EPYC)."]}